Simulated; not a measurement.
{"formula": "Ti3Ru4Al", "space_group": "I4/mmm", "property": "Bader charges", "method": {"name": "r²SCAN, with Bader's analysis of the density", "program": "our DFT code", "known_error": "In our tests on over 100 crystals, our DFT code's and VASP's mean charges of an element differed by 0.01 e in the median, and by about 0.3 e at most, in perchlorates, where our DFT code's match a calculation with all the electrons."}, "notes": ["A Bader charge is not an oxidation state: in a salt it's usually smaller, and in an alloy it also counts how the atoms share the space.", "Our own script averages the atoms' charges, and gives any maximum of the density on a bond between two like atoms of a non-metal or metalloid to those atoms.", "Electrons between the atoms, as in an electride, count as an atom's unless the density has a maximum there."], "structure": {"cell": {"a": 4.304, "c": 12.192}, "sites": [["Ti", "2a", 0, 0, 0], ["Ti", "4e", 0, 0, 0.2537], ["Ru", "8g", 0, 0.5, 0.1258], ["Al", "2b", 0, 0, 0.5]], "relaxed_in": "r²SCAN", "starting_structure": "a guess, made by putting other elements into another crystal's structure, and relaxing or resizing it with learned potentials"}, "values": {"mean_charges_e": {"Ti": 1.45, "Ru": -1.55, "Al": 1.84}, "mean_basin_volumes_Å3": {"Ti": 9.0, "Ru": 20.0, "Al": 6.0}}, "ground_state": {"method": "r²SCAN", "program": "our DFT code", "energy_above_hull_meV_per_atom": 0, "magnetic_order": "none"}, "run_times": {"this_property": ["Our DFT code, r²SCAN single point with Bader charges (8 atoms, 800 k-points): 15 s on 4 vCPUs (AMD EPYC)."]}}